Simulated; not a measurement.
{"series": "added HX (0.7 per nm², or 1/7 for each (1×1) cell of the unreconstructed face), on hydroxylated α-Al₂O₃(0001), with 15.3 bridging OH per nm²", "what_changes": "the halogen X", "about": "These values are gathered from the members' own records, and the series may have further members that aren't given here. A pair of members is compared in the methods that have both. The methods disagree on it if two put it in opposite orders, each by more than any stated margin, and it's otherwise too close to tell if one is within that margin. Signs are counted likewise. A percentage is null where the mean size is within the margin. Agreement between methods doesn't show that they're right.", "quantities": [{"quantity": "the mean energy of HX(g) → HX(surface, split or whole), in eV", "methods_and_checks": ["r²SCAN+rVV10, on the lowest structures that a search on learned potentials and DFT's relaxations found. A mean or a change counts from the starting surface. RPBE, rev-vdW-DF2 and HSE06 are single points on the r²SCAN+rVV10 structures and lattice, and of those only rev-vdW-DF2 has dispersion. The cell keeps the untreated lattice, so a modified layer can be strained. Energies have no zero-point, thermal or spin–orbit terms, and none is a barrier. These values haven't been checked against measurements."], "members": [{"member": "F", "note": "Back bonds broken in the cell: 2 (2 of them to the starting surface's bridging OH, NHₓ or F). Added atoms that lie beneath a neighbour, other than H on N, O or a halogen: 0. Still whole: 0 of the 1 HF. Formed, and still on the surface: 1 H₂O.", "r²SCAN+rVV10": -1.37, "RPBE": -1.06, "rev-vdW-DF2": -1.29, "HSE06": -1.21}, {"member": "Cl", "note": "The added atoms lie on the surface, and break none of its back bonds. Still whole: 0 of the 1 HCl. Formed, and still on the surface: 1 H₂O (1 bonded to an atom of the surface).", "r²SCAN+rVV10": -1.04, "RPBE": -0.53, "rev-vdW-DF2": -0.97, "HSE06": -0.82}], "agreement": {"margin": 0.03, "all methods": {"on_each_member's_sign": {"agree": 2, "disagree": 0}, "on_each_pair's_order": {"agree": 1, "disagree": 0}}, "RPBE against r²SCAN+rVV10": {"on_each_member's_sign": {"agree": 2, "disagree": 0}, "on_each_pair's_order": {"agree": 1, "disagree": 0}, "mean_difference": 0.41, "mean_absolute_difference_as_percent_of_the_mean_size": 34.0, "mean_absolute_difference_in_changes_between_members_as_percent_of_their_mean_size": 60.6}, "rev-vdW-DF2 against r²SCAN+rVV10": {"on_each_member's_sign": {"agree": 2, "disagree": 0}, "on_each_pair's_order": {"agree": 1, "disagree": 0}, "mean_difference": 0.075, "mean_absolute_difference_as_percent_of_the_mean_size": 6.2, "mean_absolute_difference_in_changes_between_members_as_percent_of_their_mean_size": 3.0}, "HSE06 against r²SCAN+rVV10": {"on_each_member's_sign": {"agree": 2, "disagree": 0}, "on_each_pair's_order": {"agree": 1, "disagree": 0}, "mean_difference": 0.19, "mean_absolute_difference_as_percent_of_the_mean_size": 15.8, "mean_absolute_difference_in_changes_between_members_as_percent_of_their_mean_size": 18.2}}}, {"quantity": "the rise of the vacuum level over the slab's inside, in eV", "methods_and_checks": [{"for": ["F"], "about": "r²SCAN+rVV10, on the lowest structures that a search on learned potentials and DFT's relaxations found. A mean or a change counts from the starting surface. RPBE, rev-vdW-DF2 and HSE06 are single points on the r²SCAN+rVV10 structures and lattice, and of those only rev-vdW-DF2 has dispersion. The cell keeps the untreated lattice, so a modified layer can be strained. Energies have no zero-point, thermal or spin–orbit terms, and none is a barrier. These values haven't been checked against measurements. A rebuilt layer's shift of levels depends on the structure that its search ended in, which all the methods share. In 76 such layers a second search moved it by a mean 22% (0.24 eV) in r²SCAN+rVV10, and by up to 2 eV, with a change of sign. It moved 78 plain overlayers' shifts by a mean 4%, and seven of those by 0.05 to 0.5 eV."}, {"for": ["Cl"], "about": "r²SCAN+rVV10, on the lowest structures that a search on learned potentials and DFT's relaxations found. A mean or a change counts from the starting surface. RPBE, rev-vdW-DF2 and HSE06 are single points on the r²SCAN+rVV10 structures and lattice, and of those only rev-vdW-DF2 has dispersion. The cell keeps the untreated lattice, so a modified layer can be strained. Energies have no zero-point, thermal or spin–orbit terms, and none is a barrier. These values haven't been checked against measurements."}], "members": [{"member": "F", "r²SCAN+rVV10": 0.08, "RPBE": 0.08, "rev-vdW-DF2": 0.07, "HSE06": 0.09}, {"member": "Cl", "r²SCAN+rVV10": 1.08, "RPBE": 1.08, "rev-vdW-DF2": 1.05, "HSE06": 1.11}], "agreement": {"margin": 0.03, "all methods": {"on_each_member's_sign": {"agree": 2, "disagree": 0}, "on_each_pair's_order": {"agree": 1, "disagree": 0}}, "RPBE against r²SCAN+rVV10": {"on_each_member's_sign": {"agree": 2, "disagree": 0}, "on_each_pair's_order": {"agree": 1, "disagree": 0}, "mean_difference": 0.0, "mean_absolute_difference_as_percent_of_the_mean_size": 0.0, "mean_absolute_difference_in_changes_between_members_as_percent_of_their_mean_size": 0.0}, "rev-vdW-DF2 against r²SCAN+rVV10": {"on_each_member's_sign": {"agree": 2, "disagree": 0}, "on_each_pair's_order": {"agree": 1, "disagree": 0}, "mean_difference": -0.02, "mean_absolute_difference_as_percent_of_the_mean_size": 3.4, "mean_absolute_difference_in_changes_between_members_as_percent_of_their_mean_size": 2.0}, "HSE06 against r²SCAN+rVV10": {"on_each_member's_sign": {"agree": 2, "disagree": 0}, "on_each_pair's_order": {"agree": 1, "disagree": 0}, "mean_difference": 0.02, "mean_absolute_difference_as_percent_of_the_mean_size": 3.4, "mean_absolute_difference_in_changes_between_members_as_percent_of_their_mean_size": 2.0}}}, {"quantity": "the energy to take off H₂O(g), in eV", "methods_and_checks": ["r²SCAN+rVV10. Each value is one local removal from the lowest structure that a search found, with ligands from within 5 Å. What stays behind was only relaxed, so a value is an upper bound, and can jump by several eV between members with the atom that was within reach and how well its hole heals. All the methods share those structures, so their agreement doesn't make such a jump a trend in etching. None has been checked against a measurement. RPBE, rev-vdW-DF2 and HSE06 are single points on the r²SCAN+rVV10 structures and lattice, and of those only rev-vdW-DF2 has dispersion. The cell keeps the untreated lattice, so a modified layer can be strained. Energies have no zero-point, thermal or spin–orbit terms, and none is a barrier."], "members": [{"member": "F", "note": "Bonds cut: none. It had 2 of its 2 ligands already.", "r²SCAN+rVV10": 0.64, "RPBE": 0.24, "rev-vdW-DF2": 0.59, "HSE06": 0.45}, {"member": "Cl", "note": "Bonds cut: 2 Al–O. It had 2 of its 2 ligands already.", "r²SCAN+rVV10": 1.4, "RPBE": 0.89, "rev-vdW-DF2": 1.29, "HSE06": 1.13}], "agreement": {"margin": 0.03, "all methods": {"on_each_member's_sign": {"agree": 2, "disagree": 0}, "on_each_pair's_order": {"agree": 1, "disagree": 0}}, "RPBE against r²SCAN+rVV10": {"on_each_member's_sign": {"agree": 2, "disagree": 0}, "on_each_pair's_order": {"agree": 1, "disagree": 0}, "mean_difference": -0.455, "mean_absolute_difference_as_percent_of_the_mean_size": 44.6, "mean_absolute_difference_in_changes_between_members_as_percent_of_their_mean_size": 14.5}, "rev-vdW-DF2 against r²SCAN+rVV10": {"on_each_member's_sign": {"agree": 2, "disagree": 0}, "on_each_pair's_order": {"agree": 1, "disagree": 0}, "mean_difference": -0.08, "mean_absolute_difference_as_percent_of_the_mean_size": 7.8, "mean_absolute_difference_in_changes_between_members_as_percent_of_their_mean_size": 7.9}, "HSE06 against r²SCAN+rVV10": {"on_each_member's_sign": {"agree": 2, "disagree": 0}, "on_each_pair's_order": {"agree": 1, "disagree": 0}, "mean_difference": -0.23, "mean_absolute_difference_as_percent_of_the_mean_size": 22.5, "mean_absolute_difference_in_changes_between_members_as_percent_of_their_mean_size": 10.5}}}]}